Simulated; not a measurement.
{"formula": "Ce6ZnSi2S14", "space_group": "P3", "property": "Bader charges", "method": {"name": "r²SCAN, with Bader's analysis of the density", "program": "our DFT code", "known_error": "In our tests on over 100 crystals, our DFT code's and VASP's mean charges of an element differed by 0.01 e in the median, and by about 0.3 e at most, in perchlorates, where our DFT code's match a calculation with all the electrons."}, "notes": ["Sites are numbered by element in the order of the structure's list, and are given only where an element's atoms differ by 0.05 e or more.", "A Bader charge is not an oxidation state: in a salt it's usually smaller, and in an alloy it also counts how the atoms share the space.", "Our own script averages the atoms' charges, and gives any maximum of the density on a bond between two like atoms of a non-metal or metalloid to those atoms.", "The remaining notes are on the crystal's structure and ground state.", "r²SCAN leaves the 4f electron of trivalent Ce at the Fermi level, which can make an insulator a metal. A partly filled 4f shell has several states in r²SCAN, and a calculation can end in one that is up to 0.1 eV per atom above the lowest.", "r²SCAN can choose the wrong magnetic order, or give one to a crystal that really has none."], "caution": "The crystal's structure or ground state is in some doubt; see the notes after the results.", "structure": {"cell": {"a": 10.241, "c": 5.763}, "sites": [["Ce", "3d", 0.1248, 0.3558, 0], ["Ce", "3d", 0.357, 0.2309, 0.4963], ["Zn", "1a", 0, 0, 0.7531], ["Si", "1b", "1/3", "2/3", 0.4163], ["Si", "1c", "2/3", "1/3", 0.909], ["S", "1b", "1/3", "2/3", 0.7801], ["S", "1c", "2/3", "1/3", 0.2734], ["S", "3d", 0.0857, 0.2426, 0.5271], ["S", "3d", 0.1135, 0.5889, 0.276], ["S", "3d", 0.2438, 0.16, 1.0039], ["S", "3d", 0.5251, 0.1132, 0.7702]], "relaxed_in": "r²SCAN", "starting_structure": "a guess, made by putting other elements into another crystal's structure, and relaxing or resizing it with learned potentials"}, "values": {"mean_charges_e": {"Ce": 1.92, "Zn": 0.97, "Si": 2.71, "S": -1.28}, "charges_of_unlike_sites_e": {"S1": -1.38, "S2": -1.38, "S3": -1.19, "S4": -1.34, "S5": -1.2, "S6": -1.33}, "mean_basin_volumes_Å3": {"Ce": 19.9, "Zn": 11.4, "Si": 5.4, "S": 27.3}}, "ground_state": {"method": "r²SCAN", "program": "our DFT code", "energy_above_hull_meV_per_atom": 0, "magnetic_order": "ferromagnetic", "kind_of_order_is_decided_in_this_method": false}, "notes_on_the_results": {"notes": ["The remaining notes are on the crystal's structure and ground state.", "The magnetic order is undecided, since the lowest states are too close to rank with confidence.", "The gap depends on the order: in r²SCAN and on the same k-points, another state, with opposed spins and no net moment, has a gap that is 0.05 eV wider.", "Beside the open 4f shell of trivalent Ce, the gap in r²SCAN usually opens at the 4f levels, and one of this size was typically a third of HSE06's in our tests."]}, "run_times": {"this_property": ["Our DFT code, r²SCAN single point with Bader charges (23 atoms, 112 k-points, spin-polarised): 25 min on 16 vCPUs (Intel Xeon)."]}}